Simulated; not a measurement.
{"series": "Core-level shifts of the host's atoms around native defects in crystalline InGaZnO₄, with Ga and Zn ordered in rows", "what_changes": "the defect, its site and its charge", "about": "These values are gathered from the members' own records, and the series may have further members that aren't given here. A pair of members is compared in the methods that have both. The methods disagree on it if two put it in opposite orders, each by more than any stated margin, and it's otherwise too close to tell if one is within that margin. Signs are counted likewise. A percentage is null where the mean size is within the margin. Agreement between methods doesn't show that they're right.", "quantities": [{"quantity": "the Ga 2p shift of the defect's own Ga, or else of the one whose bonds it changes most, or if our count of bonds finds none, of the one within 5.5 Å that has the largest initial-state shift, against its own site in the perfect crystal (or, if it's on none, the mean of the sites), in eV", "methods_and_checks": ["Each is a ΔSCF shift in VASP, with a whole core hole, on r²SCAN's structure in a cell of 168 sites, and is positive for a higher binding energy. A small v is a vacancy. This method missed its lab check: r²SCAN's shifts of hosts' atoms were a mean 56% off those measured for the same bonds at surfaces, at interfaces and in films, mostly too large at charged defects and too small at neutral ones, and its shifts of guests were 89% off. That of Si–H in silicon had the wrong sign, and no metal's line was checked."], "members": [{"member": "Ga_In(0)", "note": "The Ga is part of the defect itself, on no site of Ga's own or sharing one, and has 6 O at 2.01 to 2.12 Å. The site of In that holds Ga is of kind 1 of 2, which has 6 O at 2.17 to 2.23 Å in the perfect crystal.", "r²SCAN": 0.02, "HSE06": 0.03, "PBEsol": -0.03}, {"member": "Ga_Zn(+1)", "note": "The Ga is part of the defect itself, on no site of Ga's own or sharing one, and has 5 O at 1.87 to 2.25 Å.", "r²SCAN": 0.63, "HSE06": 0.64, "PBEsol": 0.6}, {"member": "Ga_Zn–O_i(-1)", "note": "The Ga is part of the defect itself, on no site of Ga's own or sharing one, and has 6 O at 1.82 to 2.30 Å. The empty site of O is of kind 2 of 4, which has 2 Ga at 1.89 to 1.90 Å and 2 Zn at 1.99 to 2.34 Å in the perfect crystal.", "r²SCAN": -1.11, "HSE06": -1.16, "PBEsol": -1.07}, {"member": "Ga_Zn–Zn_Ga(0)", "note": "The Ga is part of the defect itself, on no site of Ga's own or sharing one, and has 5 O at 1.86 to 2.09 Å. Another Ga's initial-state shift in r²SCAN is the other way, -0.17 eV against this one's +0.12.", "r²SCAN": 0.13, "HSE06": 0.14, "PBEsol": 0.12}, {"member": "Ga_Zn–v_In(-2)", "note": "The Ga is part of the defect itself, on no site of Ga's own or sharing one, and has 5 O at 1.82 to 2.35 Å. The empty site of In is of kind 2 of 2, which has 6 O at 2.15 to 2.21 Å in the perfect crystal.", "r²SCAN": -0.3, "HSE06": -0.29, "PBEsol": -0.32}, {"member": "Ga_Zn–v_Zn(-1)", "note": "The Ga is part of the defect itself, on no site of Ga's own or sharing one, and has 5 O at 1.88 to 2.03 Å.", "r²SCAN": -0.24, "HSE06": -0.24, "PBEsol": -0.23}, {"member": "Ga_i(+1)", "note": "The Ga is part of the defect itself, on no site of Ga's own or sharing one, and has 4 O at 1.91 to 1.99 Å and 1 In at 2.39 Å. The empty site of In is of kind 2 of 2, which has 6 O at 2.15 to 2.21 Å in the perfect crystal. In the search for starts, the same atoms had a lower state as another defect, so this one is metastable.", "r²SCAN": -0.12, "HSE06": -0.21, "PBEsol": 0.02}, {"member": "Ga_i(+3)", "note": "The Ga is part of the defect itself, on no site of Ga's own or sharing one, and has 5 O at 1.86 to 2.05 Å and 1 Zn at 2.61 Å. In the search for starts, the same atoms had a lower state as another defect, so this one is metastable.", "r²SCAN": 1.35, "HSE06": 1.38, "PBEsol": 1.29}, {"member": "O_i(-2)", "note": "The Ga is on or near a site of its own, 1.9 Å from the nearest part of the defect, and has 5 O at 1.87 to 1.98 Å. It was chosen for its initial-state shift.", "r²SCAN": -1.07, "HSE06": -1.1, "PBEsol": -1.02}, {"member": "O_i–O_i(-2)", "note": "The Ga is on or near a site of its own, 1.9 Å from the nearest part of the defect, and has 6 O at 1.85 to 2.25 Å. The site of O that holds O and O is of kind 2 of 4, which has 2 Ga at 1.89 to 1.90 Å and 2 Zn at 1.99 to 2.34 Å in the perfect crystal.", "r²SCAN": -1.35, "HSE06": -1.39, "PBEsol": -1.32}, {"member": "Zn_Ga(-1)", "note": "The Ga is on or near a site of its own, 3.1 Å from the nearest part of the defect, and has 5 O at 1.86 to 2.02 Å. It was chosen for its initial-state shift.", "r²SCAN": -0.59, "HSE06": -0.61, "PBEsol": -0.55}, {"member": "Zn_Ga–v_O(-1)", "note": "The Ga is on or near a site of its own, 3.3 Å from the nearest part of the defect, and has 5 O at 1.86 to 2.20 Å. It was chosen for its initial-state shift. The empty site of O is of kind 1 of 4, which has 2 Ga at 1.88 to 2.15 Å and 2 Zn at 1.97 Å in the perfect crystal.", "r²SCAN": -0.48, "HSE06": -0.51, "PBEsol": -0.46}, {"member": "v_Ga(-3)", "note": "The Ga is on or near a site of its own, 3.0 Å from the nearest part of the defect, and has 5 O at 1.86 to 2.02 Å. It was chosen for its initial-state shift.", "r²SCAN": -1.42, "HSE06": -1.46, "PBEsol": -1.35}, {"member": "v_O(+2)", "note": "The Ga is on or near a site of its own, 5.1 Å from the nearest part of the defect, and has 4 O at 1.83 to 1.89 Å. It was chosen for its initial-state shift. The empty site of O is of kind 4 of 4, which has 1 Ga at 1.94 Å and 3 In at 2.21 to 2.23 Å in the perfect crystal.", "r²SCAN": 0.86, "HSE06": 0.88, "PBEsol": 0.84}, {"member": "v_O(0)", "note": "The Ga is on or near a site of its own, 1.6 Å from the nearest part of the defect, and has 4 O at 1.95 to 2.19 Å. The empty site of O is of kind 1 of 4, which has 2 Ga at 1.88 to 2.15 Å and 2 Zn at 1.97 Å in the perfect crystal.", "r²SCAN": -0.41, "HSE06": -0.43, "PBEsol": -0.34}, {"member": "v_O–v_O(0)", "note": "The Ga is on or near a site of its own, 1.6 Å from the nearest part of the defect, and has 3 O at 1.90 to 1.95 Å. The empty site of O is of kind 1 of 4, which has 2 Ga at 1.88 to 2.15 Å and 2 Zn at 1.97 Å in the perfect crystal. The empty site of O is of kind 1 of 4, which has 2 Ga at 1.88 to 2.15 Å and 2 Zn at 1.97 Å in the perfect crystal.", "r²SCAN": -0.35, "HSE06": -0.36, "PBEsol": -0.29}, {"member": "v_Zn(-2)", "note": "The Ga is on or near a site of its own, 3.1 Å from the nearest part of the defect, and has 5 O at 1.87 to 2.02 Å. It was chosen for its initial-state shift.", "r²SCAN": -0.94, "HSE06": -0.96, "PBEsol": -0.89}], "agreement": {"margin": 0.1, "all methods": {"on_each_member's_sign": {"agree": 15, "disagree": 0, "too_close_to_tell": 2}, "on_each_pair's_order": {"agree": 123, "disagree": 0, "too_close_to_tell": 13}}, "HSE06 against r²SCAN": {"on_each_member's_sign": {"agree": 16, "disagree": 0, "too_close_to_tell": 1}, "on_each_pair's_order": {"agree": 127, "disagree": 0, "too_close_to_tell": 9}, "mean_difference": -0.0153, "mean_absolute_difference_as_percent_of_the_mean_size": 3.9, "mean_absolute_difference_in_changes_between_members_as_percent_of_their_mean_size": 3.9}, "PBEsol against r²SCAN": {"on_each_member's_sign": {"agree": 15, "disagree": 0, "too_close_to_tell": 2}, "on_each_pair's_order": {"agree": 125, "disagree": 0, "too_close_to_tell": 11}, "mean_difference": 0.0229, "mean_absolute_difference_as_percent_of_the_mean_size": 6.8, "mean_absolute_difference_in_changes_between_members_as_percent_of_their_mean_size": 6.6}}}, {"quantity": "the O 1s shift of any O that is bonded to H, or else of the defect's own O, or else of the one whose bonds it changes most, or if our count of bonds finds none, of the one within 5.5 Å that has the largest initial-state shift, against its own site in the perfect crystal (or, if it's on none, the mean of the sites), in eV", "methods_and_checks": ["Each is a ΔSCF shift in VASP, with a whole core hole, on r²SCAN's structure in a cell of 168 sites, and is positive for a higher binding energy. A small v is a vacancy. This method missed its lab check: r²SCAN's shifts of hosts' atoms were a mean 56% off those measured for the same bonds at surfaces, at interfaces and in films, mostly too large at charged defects and too small at neutral ones, and its shifts of guests were 89% off. That of Si–H in silicon had the wrong sign, and no metal's line was checked."], "members": [{"member": "Ga_In(0)", "note": "The O is on or near a site of its own, 2.1 Å from the nearest part of the defect, and has 2 Ga at 1.94 to 2.12 Å and 2 In at 2.22 Å. The site of In that holds Ga is of kind 1 of 2, which has 6 O at 2.17 to 2.23 Å in the perfect crystal.", "r²SCAN": -0.04, "HSE06": -0.05, "PBEsol": -0.03}, {"member": "Ga_Zn(+1)", "note": "The O is on or near a site of its own, 1.9 Å from the nearest part of the defect, and has 3 Ga at 1.90 to 1.95 Å and 1 Zn at 2.42 Å.", "r²SCAN": 0.8, "HSE06": 0.83, "PBEsol": 0.75}, {"member": "Ga_Zn–O_i(-1)", "note": "The O is part of the defect itself, on no site of O's own or sharing one, and has 2 Ga at 1.79 to 1.82 Å and 1 Zn at 1.99 Å. The empty site of O is of kind 2 of 4, which has 2 Ga at 1.89 to 1.90 Å and 2 Zn at 1.99 to 2.34 Å in the perfect crystal.", "r²SCAN": -1.77, "HSE06": -1.82, "PBEsol": -1.65}, {"member": "Ga_Zn–Zn_Ga(0)", "note": "The O is on or near a site of its own, 1.9 Å from the nearest part of the defect, and has 3 Ga at 1.92 to 1.94 Å and 1 Zn at 2.45 Å. Another O's initial-state shift in r²SCAN is the other way, -0.34 eV against this one's +0.37.", "r²SCAN": 0.39, "HSE06": 0.41, "PBEsol": 0.35}, {"member": "Ga_Zn–v_In(-2)", "note": "The O is on or near a site of its own, 1.8 Å from the nearest part of the defect, and has 1 Ga at 1.82 Å and 2 In at 2.11 Å. The empty site of In is of kind 2 of 2, which has 6 O at 2.15 to 2.21 Å in the perfect crystal.", "r²SCAN": -0.89, "HSE06": -0.9, "PBEsol": -0.88}, {"member": "Ga_Zn–v_Zn(-1)", "note": "The O is on or near a site of its own, 2.0 Å from the nearest part of the defect, and has 3 Ga at 1.85 to 2.03 Å.", "r²SCAN": -0.4, "HSE06": -0.4, "PBEsol": -0.4}, {"member": "Ga_i(+1)", "note": "The O is on or near a site of its own, 2.1 Å from the nearest part of the defect, and has 2 Ga at 2.01 Å, 1 In at 2.10 Å and 2 Zn at 2.20 to 2.45 Å. The empty site of In is of kind 2 of 2, which has 6 O at 2.15 to 2.21 Å in the perfect crystal. In the search for starts, the same atoms had a lower state as another defect, so this one is metastable.", "r²SCAN": 0.75, "HSE06": 0.76, "PBEsol": 0.72}, {"member": "Ga_i(+3)", "note": "The O is on or near a site of its own, 1.9 Å from the nearest part of the defect, and has 1 Zn at 1.91 Å, 1 Ga at 2.00 Å and 2 In at 2.20 to 2.26 Å. In the search for starts, the same atoms had a lower state as another defect, so this one is metastable.", "r²SCAN": 1.23, "HSE06": 1.26, "PBEsol": 1.17}, {"member": "In_Ga(0)", "note": "The O is on or near a site of its own, 2.1 Å from the nearest part of the defect, and has 4 In at 2.08 to 2.22 Å.", "r²SCAN": 0.07, "HSE06": 0.08, "PBEsol": 0.06}, {"member": "In_Zn(+1)", "note": "The O is on or near a site of its own, 2.1 Å from the nearest part of the defect, and has 4 In at 2.06 to 2.19 Å.", "r²SCAN": 0.68, "HSE06": 0.71, "PBEsol": 0.63}, {"member": "In_i(+3)", "note": "The O is on or near a site of its own, 2.0 Å from the nearest part of the defect, and has 2 Ga at 1.90 to 1.91 Å, 1 In at 2.05 Å and 1 Zn at 2.45 Å. The empty site of In is of kind 1 of 2, which has 6 O at 2.17 to 2.23 Å in the perfect crystal.", "r²SCAN": 1.11, "HSE06": 1.15, "PBEsol": 1.06}, {"member": "O_i(-2)", "note": "The O is part of the defect itself, on no site of O's own or sharing one, and has 1 Ga at 1.87 Å, 3 Zn at 1.97 to 2.19 Å and 1 O at 2.42 Å.", "r²SCAN": -2.22, "HSE06": -2.26, "PBEsol": -2.03}, {"member": "O_i(0)", "note": "The O is part of the defect itself, on no site of O's own or sharing one, and has 1 O at 1.45 Å, 1 Ga at 1.90 Å and 1 In at 2.17 Å. The site of O that holds O and O is of kind 4 of 4, which has 1 Ga at 1.94 Å and 3 In at 2.21 to 2.23 Å in the perfect crystal.", "r²SCAN": 1.75, "HSE06": 1.84, "PBEsol": 1.65}, {"member": "O_i–O_i(-2)", "note": "The O is part of the defect itself, on no site of O's own or sharing one, and has 1 O at 1.50 Å, 1 Ga at 1.91 Å and 2 Zn at 2.08 to 2.23 Å. The site of O that holds O and O is of kind 2 of 4, which has 2 Ga at 1.89 to 1.90 Å and 2 Zn at 1.99 to 2.34 Å in the perfect crystal. Another O's initial-state shift in r²SCAN is the other way, -2.64 eV against this one's +0.59. With the hole the lowest empty level lies only 0.18 eV in PBEsol above the highest filled one, at this k-point, and the far atoms feel only part of the charge that they do of a hole in the perfect crystal (71% in PBEsol). So some charge may have fallen towards that hole, or another final state may lie close by, and this shift is less sure.", "r²SCAN": 0.84, "HSE06": 0.93, "PBEsol": 0.8}, {"member": "Zn_Ga(-1)", "note": "The O is on or near a site of its own, 2.0 Å from the nearest part of the defect, and has 1 Ga at 1.86 Å and 3 Zn at 1.95 to 2.21 Å.", "r²SCAN": -0.78, "HSE06": -0.82, "PBEsol": -0.73}, {"member": "Zn_Ga–v_O(+1)", "note": "The O is on or near a site of its own, 1.9 Å from the nearest part of the defect, and has 1 Zn at 1.94 Å and 3 In at 2.19 to 2.22 Å. The empty site of O is of kind 1 of 4, which has 2 Ga at 1.88 to 2.15 Å and 2 Zn at 1.97 Å in the perfect crystal.", "r²SCAN": 0.2, "HSE06": 0.2, "PBEsol": 0.2}, {"member": "Zn_Ga–v_O(-1)", "note": "The O is on or near a site of its own, 2.1 Å from the nearest part of the defect, and has 1 Ga at 1.86 Å and 3 Zn at 1.95 to 2.20 Å. The empty site of O is of kind 1 of 4, which has 2 Ga at 1.88 to 2.15 Å and 2 Zn at 1.97 Å in the perfect crystal.", "r²SCAN": -0.93, "HSE06": -0.98, "PBEsol": -0.85}, {"member": "Zn_In(-1)", "note": "The O is on or near a site of its own, 2.2 Å from the nearest part of the defect, and has 1 Ga at 1.91 Å, 2 In at 2.18 to 2.20 Å and 1 Zn at 2.22 Å. The site of In that holds Zn is of kind 2 of 2, which has 6 O at 2.15 to 2.21 Å in the perfect crystal.", "r²SCAN": -0.59, "HSE06": -0.61, "PBEsol": -0.56}, {"member": "Zn_i(+2)", "note": "The O is on or near a site of its own, 1.9 Å from the nearest part of the defect, and has 2 Zn at 1.94 to 2.13 Å and 2 In at 2.19 Å. The empty site of In is of kind 1 of 2, which has 6 O at 2.17 to 2.23 Å in the perfect crystal. In the search for starts, the same atoms had a lower state as another defect, so this one is metastable.", "r²SCAN": 0.87, "HSE06": 0.89, "PBEsol": 0.82}, {"member": "v_Ga(-3)", "note": "The O is on or near a site of its own, 2.2 Å from the nearest part of the defect, and has 1 Ga at 1.80 Å and 2 Zn at 1.89 to 1.99 Å.", "r²SCAN": -2.08, "HSE06": -2.16, "PBEsol": -1.98}, {"member": "v_Ga–v_O(-1)", "note": "The O is on or near a site of its own, 2.2 Å from the nearest part of the defect, and has 1 Ga at 1.79 Å and 2 Zn at 1.88 to 2.02 Å. The empty site of O is of kind 1 of 4, which has 2 Ga at 1.88 to 2.15 Å and 2 Zn at 1.97 Å in the perfect crystal.", "r²SCAN": -1.64, "HSE06": -1.71, "PBEsol": -1.55}, {"member": "v_In(-3)", "note": "The O is on or near a site of its own, 2.4 Å from the nearest part of the defect, and has 1 Zn at 1.88 Å and 2 In at 2.06 Å. The empty site of In is of kind 2 of 2, which has 6 O at 2.15 to 2.21 Å in the perfect crystal.", "r²SCAN": -1.8, "HSE06": -1.85, "PBEsol": -1.73}, {"member": "v_In–v_O(-1)", "note": "The O is on or near a site of its own, 2.4 Å from the nearest part of the defect, and has 1 Zn at 1.88 Å and 2 In at 2.06 Å. The empty site of O is of kind 3 of 4, which has 1 Zn at 1.98 Å and 3 In at 2.15 to 2.17 Å in the perfect crystal. The empty site of In is of kind 2 of 2, which has 6 O at 2.15 to 2.21 Å in the perfect crystal.", "r²SCAN": -1.41, "HSE06": -1.46, "PBEsol": -1.34}, {"member": "v_O(+2)", "note": "The O is on or near a site of its own, 4.1 Å from the nearest part of the defect, and has 2 Ga at 1.89 to 1.90 Å and 2 Zn at 2.06 Å. The empty site of O is of kind 4 of 4, which has 1 Ga at 1.94 Å and 3 In at 2.21 to 2.23 Å in the perfect crystal.", "r²SCAN": 1.5, "HSE06": 1.55, "PBEsol": 1.42}, {"member": "v_O(0)", "note": "The O is on or near a site of its own, 2.6 Å from the nearest part of the defect, and has 2 Ga at 1.86 to 1.92 Å and 2 Zn at 2.01 to 2.28 Å. It was chosen for its initial-state shift. The empty site of O is of kind 1 of 4, which has 2 Ga at 1.88 to 2.15 Å and 2 Zn at 1.97 Å in the perfect crystal.", "r²SCAN": 0.25, "HSE06": 0.24, "PBEsol": 0.26}, {"member": "v_O–v_O(+2)", "note": "The O is on or near a site of its own, 4.3 Å from the nearest part of the defect, and has 2 Ga at 1.89 to 1.93 Å and 2 Zn at 2.04 to 2.09 Å. The empty site of O is of kind 3 of 4, which has 1 Zn at 1.98 Å and 3 In at 2.15 to 2.17 Å in the perfect crystal. The empty site of O is of kind 3 of 4, which has 1 Zn at 1.98 Å and 3 In at 2.15 to 2.17 Å in the perfect crystal.", "r²SCAN": 0.97, "HSE06": 0.99, "PBEsol": 0.94}, {"member": "v_O–v_O(0)", "note": "The O is on or near a site of its own, 2.6 Å from the nearest part of the defect, and has 2 Ga at 1.92 to 1.95 Å and 2 Zn at 2.03 to 2.25 Å. It was chosen for its initial-state shift. The empty site of O is of kind 1 of 4, which has 2 Ga at 1.88 to 2.15 Å and 2 Zn at 1.97 Å in the perfect crystal. The empty site of O is of kind 1 of 4, which has 2 Ga at 1.88 to 2.15 Å and 2 Zn at 1.97 Å in the perfect crystal.", "r²SCAN": -0.16, "HSE06": -0.17, "PBEsol": -0.13}, {"member": "v_O–v_Zn(0)", "note": "The O is on or near a site of its own, 2.3 Å from the nearest part of the defect, and has 2 Ga at 1.88 to 1.95 Å and 2 Zn at 2.12 to 2.15 Å. The empty site of O is of kind 1 of 4, which has 2 Ga at 1.88 to 2.15 Å and 2 Zn at 1.97 Å in the perfect crystal. Another O shifts the other way, by -0.90 eV in r²SCAN.", "r²SCAN": 0.89, "HSE06": 0.96, "PBEsol": 0.82}, {"member": "v_Zn(-2)", "note": "The O is on or near a site of its own, 2.1 Å from the nearest part of the defect, and has 2 Ga at 1.83 to 1.96 Å and 1 Zn at 1.91 Å.", "r²SCAN": -1.34, "HSE06": -1.37, "PBEsol": -1.29}], "agreement": {"margin": 0.1, "all methods": {"on_each_member's_sign": {"agree": 27, "disagree": 0, "too_close_to_tell": 2}, "on_each_pair's_order": {"agree": 382, "disagree": 0, "too_close_to_tell": 24}}, "HSE06 against r²SCAN": {"on_each_member's_sign": {"agree": 27, "disagree": 0, "too_close_to_tell": 2}, "on_each_pair's_order": {"agree": 388, "disagree": 0, "too_close_to_tell": 18}, "mean_difference": -0.000345, "mean_absolute_difference_as_percent_of_the_mean_size": 3.6, "mean_absolute_difference_in_changes_between_members_as_percent_of_their_mean_size": 3.8}, "PBEsol against r²SCAN": {"on_each_member's_sign": {"agree": 27, "disagree": 0, "too_close_to_tell": 2}, "on_each_pair's_order": {"agree": 384, "disagree": 0, "too_close_to_tell": 22}, "mean_difference": 0.00862, "mean_absolute_difference_as_percent_of_the_mean_size": 5.5, "mean_absolute_difference_in_changes_between_members_as_percent_of_their_mean_size": 5.7}}}, {"quantity": "the Zn 2p shift of the defect's own Zn, or else of the one whose bonds it changes most, or if our count of bonds finds none, of the one within 5.5 Å that has the largest initial-state shift, against its own site in the perfect crystal (or, if it's on none, the mean of the sites), in eV", "methods_and_checks": ["Each is a ΔSCF shift in VASP, with a whole core hole, on r²SCAN's structure in a cell of 168 sites, and is positive for a higher binding energy. A small v is a vacancy. This method missed its lab check: r²SCAN's shifts of hosts' atoms were a mean 56% off those measured for the same bonds at surfaces, at interfaces and in films, mostly too large at charged defects and too small at neutral ones, and its shifts of guests were 89% off. That of Si–H in silicon had the wrong sign, and no metal's line was checked."], "members": [{"member": "Ga_Zn(+1)", "note": "The Zn is on or near a site of its own, 3.3 Å from the nearest part of the defect, and has 5 O at 1.95 to 2.42 Å. It was chosen for its initial-state shift.", "r²SCAN": 0.45, "HSE06": 0.46, "PBEsol": 0.43}, {"member": "Ga_Zn–O_i(-1)", "note": "The Zn is on or near a site of its own, 2.0 Å from the nearest part of the defect, and has 6 O at 1.99 to 2.25 Å. It was chosen for its initial-state shift. The empty site of O is of kind 2 of 4, which has 2 Ga at 1.89 to 1.90 Å and 2 Zn at 1.99 to 2.34 Å in the perfect crystal.", "r²SCAN": -0.74, "HSE06": -0.77, "PBEsol": -0.75}, {"member": "Ga_Zn–Zn_Ga(0)", "note": "The Zn is part of the defect itself, on no site of Zn's own or sharing one, and has 5 O at 1.97 to 2.44 Å.", "r²SCAN": -0.04, "HSE06": -0.05, "PBEsol": -0.05}, {"member": "Ga_i(+3)", "note": "The Zn is part of the defect itself, on no site of Zn's own or sharing one, and has 5 O at 1.89 to 2.28 Å, 2 Ga at 2.61 to 2.62 Å and 3 In at 2.70 to 2.75 Å. In the search for starts, the same atoms had a lower state as another defect, so this one is metastable.", "r²SCAN": 2.04, "HSE06": 2.03, "PBEsol": 1.87}, {"member": "In_i(+3)", "note": "The Zn is part of the defect itself, on no site of Zn's own or sharing one, and has 4 O at 1.92 to 2.03 Å, 1 Zn at 2.36 Å and 1 In at 2.90 Å. The empty site of In is of kind 1 of 2, which has 6 O at 2.17 to 2.23 Å in the perfect crystal.", "r²SCAN": 1.6, "HSE06": 1.62, "PBEsol": 1.49}, {"member": "O_i(-2)", "note": "The Zn is on or near a site of its own, 2.1 Å from the nearest part of the defect, and has 6 O at 2.01 to 2.38 Å. It was chosen for its initial-state shift.", "r²SCAN": -0.93, "HSE06": -0.97, "PBEsol": -0.92}, {"member": "O_i–O_i(-2)", "note": "The Zn is on or near a site of its own, 2.1 Å from the nearest part of the defect, and has 6 O at 1.98 to 2.48 Å. The site of O that holds O and O is of kind 2 of 4, which has 2 Ga at 1.89 to 1.90 Å and 2 Zn at 1.99 to 2.34 Å in the perfect crystal.", "r²SCAN": -0.91, "HSE06": -0.93, "PBEsol": -0.88}, {"member": "Zn_Ga(-1)", "note": "The Zn is part of the defect itself, on no site of Zn's own or sharing one, and has 5 O at 1.98 to 2.33 Å.", "r²SCAN": -0.58, "HSE06": -0.6, "PBEsol": -0.56}, {"member": "Zn_Ga–v_O(+1)", "note": "The Zn is part of the defect itself, on no site of Zn's own or sharing one, and has 4 O at 1.94 to 2.08 Å. The empty site of O is of kind 1 of 4, which has 2 Ga at 1.88 to 2.15 Å and 2 Zn at 1.97 Å in the perfect crystal.", "r²SCAN": 0.79, "HSE06": 0.83, "PBEsol": 0.74}, {"member": "Zn_Ga–v_O(-1)", "note": "The Zn is part of the defect itself, on no site of Zn's own or sharing one, and has 4 O at 2.04 to 2.21 Å. The empty site of O is of kind 1 of 4, which has 2 Ga at 1.88 to 2.15 Å and 2 Zn at 1.97 Å in the perfect crystal.", "r²SCAN": -0.47, "HSE06": -0.52, "PBEsol": -0.41}, {"member": "Zn_In(-1)", "note": "The Zn is part of the defect itself, on no site of Zn's own or sharing one, and has 6 O at 2.09 to 2.22 Å. The site of In that holds Zn is of kind 2 of 2, which has 6 O at 2.15 to 2.21 Å in the perfect crystal.", "r²SCAN": -0.33, "HSE06": -0.35, "PBEsol": -0.41}, {"member": "Zn_i(+2)", "note": "The Zn is part of the defect itself, on no site of Zn's own or sharing one, and has 4 O at 1.93 to 1.94 Å, 1 In at 2.47 Å, 2 Zn at 2.67 Å and 1 Ga at 2.71 Å. The empty site of In is of kind 1 of 2, which has 6 O at 2.17 to 2.23 Å in the perfect crystal. In the search for starts, the same atoms had a lower state as another defect, so this one is metastable.", "r²SCAN": 1.43, "HSE06": 1.44, "PBEsol": 1.35}, {"member": "v_Ga(-3)", "note": "The Zn is on or near a site of its own, 3.0 Å from the nearest part of the defect, and has 5 O at 1.96 to 2.09 Å. It was chosen for its initial-state shift.", "r²SCAN": -1.33, "HSE06": -1.37, "PBEsol": -1.27}, {"member": "v_Ga–v_O(-1)", "note": "The Zn is on or near a site of its own, 3.0 Å from the nearest part of the defect, and has 5 O at 1.95 to 2.11 Å. It was chosen for its initial-state shift. The empty site of O is of kind 1 of 4, which has 2 Ga at 1.88 to 2.15 Å and 2 Zn at 1.97 Å in the perfect crystal. Another Zn shifts the other way, by +0.68 eV in r²SCAN.", "r²SCAN": -0.91, "HSE06": -0.95, "PBEsol": -0.85}, {"member": "v_In(-3)", "note": "The Zn is on or near a site of its own, 3.5 Å from the nearest part of the defect, and has 5 O at 1.88 to 2.39 Å. It was chosen for its initial-state shift. The empty site of In is of kind 2 of 2, which has 6 O at 2.15 to 2.21 Å in the perfect crystal.", "r²SCAN": -0.92, "HSE06": -0.93, "PBEsol": -0.89}, {"member": "v_O(0)", "note": "The Zn is on or near a site of its own, 1.7 Å from the nearest part of the defect, and has 4 O at 2.01 to 2.28 Å. The empty site of O is of kind 1 of 4, which has 2 Ga at 1.88 to 2.15 Å and 2 Zn at 1.97 Å in the perfect crystal.", "r²SCAN": 0.18, "HSE06": 0.16, "PBEsol": 0.19}, {"member": "v_O–v_O(+2)", "note": "The Zn is on or near a site of its own, 2.2 Å from the nearest part of the defect, and has 4 O at 1.89 to 2.09 Å. It was chosen for its initial-state shift. The empty site of O is of kind 3 of 4, which has 1 Zn at 1.98 Å and 3 In at 2.15 to 2.17 Å in the perfect crystal. The empty site of O is of kind 3 of 4, which has 1 Zn at 1.98 Å and 3 In at 2.15 to 2.17 Å in the perfect crystal.", "r²SCAN": 0.87, "HSE06": 0.89, "PBEsol": 0.86}, {"member": "v_O–v_O(0)", "note": "The Zn is on or near a site of its own, 1.7 Å from the nearest part of the defect, and has 4 O at 2.01 to 2.26 Å. The empty site of O is of kind 1 of 4, which has 2 Ga at 1.88 to 2.15 Å and 2 Zn at 1.97 Å in the perfect crystal. The empty site of O is of kind 1 of 4, which has 2 Ga at 1.88 to 2.15 Å and 2 Zn at 1.97 Å in the perfect crystal.", "r²SCAN": 0.23, "HSE06": 0.22, "PBEsol": 0.21}, {"member": "v_O–v_Zn(0)", "note": "The Zn is on or near a site of its own, 2.2 Å from the nearest part of the defect, and has 4 O at 1.92 to 2.13 Å. It was chosen for its initial-state shift. The empty site of O is of kind 1 of 4, which has 2 Ga at 1.88 to 2.15 Å and 2 Zn at 1.97 Å in the perfect crystal.", "r²SCAN": 0.91, "HSE06": 0.97, "PBEsol": 0.85}, {"member": "v_Zn(-2)", "note": "The Zn is on or near a site of its own, 3.1 Å from the nearest part of the defect, and has 5 O at 1.96 to 2.12 Å. It was chosen for its initial-state shift.", "r²SCAN": -0.85, "HSE06": -0.88, "PBEsol": -0.82}], "agreement": {"margin": 0.1, "all methods": {"on_each_member's_sign": {"agree": 19, "disagree": 0, "too_close_to_tell": 1}, "on_each_pair's_order": {"agree": 173, "disagree": 0, "too_close_to_tell": 17}}, "HSE06 against r²SCAN": {"on_each_member's_sign": {"agree": 19, "disagree": 0, "too_close_to_tell": 1}, "on_each_pair's_order": {"agree": 176, "disagree": 0, "too_close_to_tell": 14}, "mean_difference": -0.0095, "mean_absolute_difference_as_percent_of_the_mean_size": 3.1, "mean_absolute_difference_in_changes_between_members_as_percent_of_their_mean_size": 2.8}, "PBEsol against r²SCAN": {"on_each_member's_sign": {"agree": 19, "disagree": 0, "too_close_to_tell": 1}, "on_each_pair's_order": {"agree": 174, "disagree": 0, "too_close_to_tell": 16}, "mean_difference": -0.0155, "mean_absolute_difference_as_percent_of_the_mean_size": 5.6, "mean_absolute_difference_in_changes_between_members_as_percent_of_their_mean_size": 6.0}}}, {"quantity": "the In 3d shift of the defect's own In, or else of the one whose bonds it changes most, or if our count of bonds finds none, of the one within 5.5 Å that has the largest initial-state shift, against its own site in the perfect crystal (or, if it's on none, the mean of the sites), in eV", "methods_and_checks": ["Each is a ΔSCF shift in VASP, with a whole core hole, on r²SCAN's structure in a cell of 168 sites, and is positive for a higher binding energy. A small v is a vacancy. This method missed its lab check: r²SCAN's shifts of hosts' atoms were a mean 56% off those measured for the same bonds at surfaces, at interfaces and in films, mostly too large at charged defects and too small at neutral ones, and its shifts of guests were 89% off. That of Si–H in silicon had the wrong sign, and no metal's line was checked."], "members": [{"member": "Ga_i(+1)", "note": "The In is part of the defect itself, on no site of In's own or sharing one, and has 4 O at 2.10 to 2.17 Å, 3 Ga at 2.39 to 2.96 Å and 1 Zn at 2.94 Å. The empty site of In is of kind 2 of 2, which has 6 O at 2.15 to 2.21 Å in the perfect crystal. In the search for starts, the same atoms had a lower state as another defect, so this one is metastable.", "r²SCAN": -0.19, "HSE06": -0.27, "PBEsol": -0.04}, {"member": "In_Ga(0)", "note": "The In is part of the defect itself, on no site of In's own or sharing one, and has 5 O at 2.07 to 2.22 Å.", "r²SCAN": 0.1, "HSE06": 0.13, "PBEsol": 0.15}, {"member": "In_Zn(+1)", "note": "The In is part of the defect itself, on no site of In's own or sharing one, and has 5 O at 2.05 to 2.25 Å.", "r²SCAN": 0.69, "HSE06": 0.74, "PBEsol": 0.71}, {"member": "In_i(+3)", "note": "The In is part of the defect itself, on no site of In's own or sharing one, and has 5 O at 2.03 to 2.20 Å and 1 Zn at 2.90 Å. The empty site of In is of kind 1 of 2, which has 6 O at 2.17 to 2.23 Å in the perfect crystal.", "r²SCAN": 1.26, "HSE06": 1.32, "PBEsol": 1.27}, {"member": "Zn_In(-1)", "note": "The In is on or near a site of its own, 3.2 Å from the nearest part of the defect, and has 6 O at 2.16 to 2.24 Å. It was chosen for its initial-state shift. The site of In that holds Zn is of kind 2 of 2, which has 6 O at 2.15 to 2.21 Å in the perfect crystal.", "r²SCAN": -0.38, "HSE06": -0.38, "PBEsol": -0.36}, {"member": "Zn_i(+2)", "note": "The In is part of the defect itself, on no site of In's own or sharing one, and has 4 O at 2.05 to 2.12 Å, 3 Zn at 2.47 to 2.95 Å and 1 Ga at 2.95 Å. The empty site of In is of kind 1 of 2, which has 6 O at 2.17 to 2.23 Å in the perfect crystal. In the search for starts, the same atoms had a lower state as another defect, so this one is metastable.", "r²SCAN": 1.23, "HSE06": 1.33, "PBEsol": 1.17}, {"member": "v_In(-3)", "note": "The In is on or near a site of its own, 3.2 Å from the nearest part of the defect, and has 6 O at 2.06 to 2.32 Å. It was chosen for its initial-state shift. The empty site of In is of kind 2 of 2, which has 6 O at 2.15 to 2.21 Å in the perfect crystal.", "r²SCAN": -1.21, "HSE06": -1.23, "PBEsol": -1.15}, {"member": "v_In–v_O(-1)", "note": "The In is on or near a site of its own, 2.4 Å from the nearest part of the defect, and has 5 O at 2.08 to 2.23 Å. The empty site of O is of kind 3 of 4, which has 1 Zn at 1.98 Å and 3 In at 2.15 to 2.17 Å in the perfect crystal. The empty site of In is of kind 2 of 2, which has 6 O at 2.15 to 2.21 Å in the perfect crystal. Another In shifts the other way, by -0.81 eV in r²SCAN.", "r²SCAN": 0.1, "HSE06": 0.16, "PBEsol": 0.09}, {"member": "v_O(+2)", "note": "The In is on or near a site of its own, 2.4 Å from the nearest part of the defect, and has 5 O at 2.10 to 2.21 Å. The empty site of O is of kind 4 of 4, which has 1 Ga at 1.94 Å and 3 In at 2.21 to 2.23 Å in the perfect crystal.", "r²SCAN": 0.93, "HSE06": 0.99, "PBEsol": 0.9}, {"member": "v_O–v_O(+2)", "note": "The In is on or near a site of its own, 2.0 Å from the nearest part of the defect, and has 4 O at 2.16 to 2.30 Å. The empty site of O is of kind 3 of 4, which has 1 Zn at 1.98 Å and 3 In at 2.15 to 2.17 Å in the perfect crystal. The empty site of O is of kind 3 of 4, which has 1 Zn at 1.98 Å and 3 In at 2.15 to 2.17 Å in the perfect crystal.", "r²SCAN": 0.6, "HSE06": 0.62, "PBEsol": 0.6}], "agreement": {"margin": 0.1, "all methods": {"on_each_member's_sign": {"agree": 7, "disagree": 0, "too_close_to_tell": 3}, "on_each_pair's_order": {"agree": 42, "disagree": 0, "too_close_to_tell": 3}}, "HSE06 against r²SCAN": {"on_each_member's_sign": {"agree": 8, "disagree": 0, "too_close_to_tell": 2}, "on_each_pair's_order": {"agree": 42, "disagree": 0, "too_close_to_tell": 3}, "mean_difference": 0.028, "mean_absolute_difference_as_percent_of_the_mean_size": 7.2, "mean_absolute_difference_in_changes_between_members_as_percent_of_their_mean_size": 6.3}, "PBEsol against r²SCAN": {"on_each_member's_sign": {"agree": 7, "disagree": 0, "too_close_to_tell": 3}, "on_each_pair's_order": {"agree": 42, "disagree": 0, "too_close_to_tell": 3}, "mean_difference": 0.021, "mean_absolute_difference_as_percent_of_the_mean_size": 6.1, "mean_absolute_difference_in_changes_between_members_as_percent_of_their_mean_size": 7.0}}}]}